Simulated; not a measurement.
{"film": "amorphous InGaZnO₄ (cooled at 270 K/ps)", "defect": "one added F", "series": "Added F atoms in amorphous InGaZnO₄ (cooled at 270 K/ps), from site to site", "method": "Plane-wave PAW DFT in our DFT code, at the one k-point (¼, ¼, ¼) and at the film's own fixed lattice. r²SCAN found the structures, with the middle of a smooth cutoff at 330 eV in the searches and then at 540 eV. HSE06, DD-PBE0 and HISS are single points at those structures, at 510 eV. DD-PBE0 has 1/ε∞ = 0.279 of exact exchange, by the film's calculated ε∞, and HISS is a double range-separated hybrid. An even number of electrons was relaxed without spin, and then tested for a lower magnetic state in r²SCAN, but not in the hybrids. \"HSE06, relaxed\" is no single point, but has each structure converged again in HSE06. At each charge DFT relaxed starting structures about the site. Where a first round of those gave a form of the wanted sort, with an even number of electrons, a learned potential proposed more. The lowest form of that sort was taken, which needn't be the lowest in the cell. Where hops were searched, it then settled, step by step, into any lower minimum that it reaches with its charge kept, either over less than 0.2 eV or, if that minimum is no hop away, by a way no higher than its lowest hop. The film wasn't annealed about it. Only the ion F⁻ was searched, between the film's atoms or in the place of an O that it pushes out. The first starts lay within about 3.5 Å of the chosen O, and were followed wherever they relaxed to. A hop moves the defect by over 1.5 Å, or changes which anions are bonded to each other. It keeps its charge all the way, and in r²SCAN has a barrier back of at least 0.15 eV. Ways on which the charge leaves for a band weren't aimed at, and don't count. A move of under 2.5 Å counts only if the ion both loses a metal and gains one. Changing places with an O was hardly searched. A hop may only cross the void that it's in, and leaving that can take several times as much, so the lowest doesn't show how mobile it is. A hop's barrier is r²SCAN's highest saddle over the start, with no zero-point energy or correction for images. Where it has several, those within 0.1 eV of that one were tested too, and some lower ones, as where its prefactor is large. Its rate adds the waiting time over any of them that lengthens the wait by a quarter or more in some method. An untested one may still be the slowest. A rate is along that one way, and counts no time in any minimum but the start. A hop's end may fall further. A single hop may be undone, so these aren't the activation energies of diffusion. Climbing-image nudged elastic bands (NEBs) ran towards the likeliest neighbouring minima. A saddle was sought at each hump, and any that converged was relaxed down both sides, until saddles, or NEBs with no hump, joined the two ends, or a few rounds had run. The lowest hops found are given, with each sort of end in turn. Rates are from harmonic transition-state theory with quantum modes and no thermal expansion, times Skodje and Truhlar's tunnelling factor for a parabolic barrier. A prefactor is one saddle's rate divided by exp(−barrier/kT), so it includes the zero-point energy, which the barrier leaves out. Every method's rate has r²SCAN's prefactor, in which any other mode within 15 cm⁻¹ of zero counts as 15. The modes are the whole cell's, at the lower cutoff. Structures and charges are r²SCAN's. A way that was still unjoined after a few rounds of NEBs was dropped, unless those put it under every joined hop, in which case more were run. In, Ga and Zn count as bonded to O, F or N within 2.65, 2.35 and 2.5 Å, and to Cl within 0.35 more. Two anions are bonded within 2.1 Å, or 2.3 with Cl. A metal's count of O leaves out an added O₂. Its bond to O is broken or made if it passes that length by 0.15 Å on both sides.", "film's_making": "The film is modelled by 8 cubic, periodic and stoichiometric cells of 168 atoms, with no surface and no hydrogen of their own. A learned potential cooled each from a melt, at 270 K/ps from 1,900 to 700 K, at no pressure. r²SCAN relaxed the cells to zero pressure, though a cube keeps a shear stress of about 1 GPa, and aged them: it put a vacancy (neutral, and +2) or a proton at each O, or a hydride beside each metal atom, relaxed, undid that and relaxed again, and kept any form that was over 0.04 eV lower with no O–O or metal–metal bond. A wider search can still find lower ones. A sputtered or ALD film isn't made so, and its structure may differ.", "known_errors": "At 14 sites of seven such defects in two compositions, r²SCAN's search was repeated with about twice the starts and paths. Two, of F and Cl in an O's place, found lower starts and hadn't ended. Of the others' 14 lowest barriers, eight stayed within 0.05 eV, and six fell, by 3 to 23%, so a lower hop is often missed. Converged again in cells four times as large, in r²SCAN at the lower cutoff, 13 barriers moved by 0.06 eV (root mean square; 4% of their mean), and one of them by about 20%. Another, which moves 26 atoms, didn't converge there. At the same structures, 94 r²SCAN barriers, none of them O₂'s, differed in VASP by 0.05 eV (root mean square; 4% of their mean), and the oxide ion's by 9%. Against the RPA at the same structures, 131 barriers of F, Cl, N₂ and the oxide ion differed by 8% in r²SCAN, 4% in HSE06, 5% in DD-PBE0 and 14% in HISS (root mean squares, over their mean of 1.3 eV). These defects' prefactors weren't tested, and nor was the harmonic approximation.", "lab_check": "We know of no measured barrier or rate that is surely this defect's, so these values are unchecked.", "cell": {"atoms": "In24 Ga24 Zn24 O96", "side_Å": 13.05, "film's_density_g/cm³": 5.75}, "site": "cell 2, site 146, an O that was chosen at random, apart from its cell's others", "charges": [{"charge": "−1", "start": {"it_is": "a fluoride ion", "its_anions": [{"atom": "F", "its_metals_(and_how_many_O_each_has)": "In at 2.09 Å (4 O), Zn at 2.28 Å (4 O), In at 2.37 Å (4 O)", "Bader_charge_e": -0.79}]}, "search": "21 relaxations at neighbouring places, 27 NEBs and 33 saddles, some of which may be the same", "hops": [{"hop": "F moves to another place", "its_move_Å": 1.85, "its_metals": {"kept": "In", "lost": "InZn", "gained": "Ga"}, "saddles_on_the_way": 2, "film's_change": {"furthest_move": "F by 1.85 Å", "move_over_0.5_Å": "1 F, 5 O and 2 Zn", "bonds_broken": "2 In–O and 3 Zn–O", "bonds_made": "4 In–O and 2 Zn–O"}, "saddle": {"its_unstable_mode_moves_most": "F", "its_anions": [{"atom": "F", "its_metals_(and_how_many_O_each_has)": "In at 2.11 Å (5 O)", "Bader_charge_e": -0.81}], "atoms_within_3.5_Å_of_the_moving_F_xyz": "F 0.00 0.00 0.00; In -1.76 -1.13 -0.32; Ga -0.05 -0.10 2.44; O -1.68 -0.79 1.80; O 0.19 -2.60 -0.72; O 1.52 1.89 -1.19; O 1.32 1.10 2.23; In 2.69 0.94 0.24; O -2.74 0.80 -0.35; O 2.69 -1.11 -0.33; In 1.56 -1.75 -2.00; Zn 0.75 1.27 -2.74; O 0.80 -1.77 2.47; Zn 1.65 -2.58 0.76", "imaginary_wavenumber_cm⁻¹": 101}, "end": {"it_is": "a fluoride ion", "its_anions": [{"atom": "F", "its_metals_(and_how_many_O_each_has)": "Ga at 1.90 Å (4 O), In at 2.47 Å (5 O)", "Bader_charge_e": -0.8}]}, "end_over_the_start_eV": {"r²SCAN": 0.05, "HSE06": 0.14, "DD-PBE0": 0.18, "HISS": 0.34, "HSE06, relaxed": 0.14}, "barrier_eV": {"r²SCAN": 0.42, "HSE06": 0.44, "DD-PBE0": 0.46, "HISS": 0.56, "HSE06, relaxed": 0.44}, "barrier's_range_across_methods": {"eV": 0.13, "percent_of_their_mean": 29}, "repeats": [{"method": "r²SCAN in VASP 6.6.1, with its usual PAW potentials (In_d, Ga_d, Zn, O and F), at 600 eV and at the same k-point and structures. Where a filled level lies within 0.5 eV of the conduction edge, the lower of a singlet and a triplet is taken. A charged cell's PBEsol start warns of BRMIX, as it begins from neutral atoms.", "barrier_eV": 0.38}], "zero-point_change_eV": -0.03, "other_saddles_that_slow_it": [{"over_r²SCAN's_highest_eV": {"r²SCAN": -0.06, "HSE06": -0.07, "DD-PBE0": -0.08, "HISS": -0.14}, "imaginary_wavenumber_cm⁻¹": 108, "zero-point_change_eV": -0.01, "prefactor_THz": {"100 °C": 5.6, "250 °C": 5.5, "400 °C": 5.5}}], "rates": {"100 °C": {"prefactor_THz": 12.0, "log10_of_the_rate_per_second": {"r²SCAN": 7.3, "HSE06": 7.1, "DD-PBE0": 6.8, "HISS": 5.5, "HSE06, relaxed": 7.1}, "range_in_decades": 1.7}, "250 °C": {"prefactor_THz": 11.0, "log10_of_the_rate_per_second": {"r²SCAN": 8.8, "HSE06": 8.7, "DD-PBE0": 8.5, "HISS": 7.6, "HSE06, relaxed": 8.7}, "range_in_decades": 1.2}, "400 °C": {"prefactor_THz": 10.0, "log10_of_the_rate_per_second": {"r²SCAN": 9.6, "HSE06": 9.5, "DD-PBE0": 9.4, "HISS": 8.8, "HSE06, relaxed": 9.5}, "range_in_decades": 0.9}}, "notes": ["Its rates count the other saddle given too, while the barrier and the prefactor beside them are those of r²SCAN's highest alone. A height over it is from single points at both saddles, as the search left them, with spin tested only at a narrow gap. Relaxed HSE06 takes HSE06's."]}, {"hop": "F moves to another place", "its_move_Å": 2.63, "its_metals": {"kept": "In", "lost": "InZn", "gained": "In"}, "saddles_on_the_way": 3, "film's_change": {"furthest_move": "F by 2.63 Å", "move_over_0.5_Å": "1 F, 6 O, 3 Zn and 2 In", "bonds_broken": "2 In–O and 6 Zn–O", "bonds_made": "2 In–O, 1 Ga–O and 4 Zn–O"}, "saddle": {"its_unstable_mode_moves_most": "F", "its_anions": [{"atom": "F", "its_metals_(and_how_many_O_each_has)": "In at 2.27 Å (4 O), In at 2.49 Å (5 O), In at 2.50 Å (5 O)", "Bader_charge_e": -0.82}], "atoms_within_3.5_Å_of_the_moving_F_xyz": "F 0.00 0.00 0.00; In 0.74 -1.63 -1.39; In 1.86 1.40 0.88; O -0.70 -2.40 -0.08; In -2.33 -0.89 0.21; Zn 0.08 1.50 -2.01; O 0.70 2.38 -0.47; O 0.21 -0.23 -2.78; O 2.20 -1.77 0.28; O 0.32 1.43 2.44; Zn 0.78 -2.56 1.31; Ga -0.65 0.08 3.16; O -3.03 1.11 0.22; O -2.26 -0.50 2.34; O 0.21 -1.56 3.00", "imaginary_wavenumber_cm⁻¹": 127}, "end": {"it_is": "a fluoride ion", "its_anions": [{"atom": "F", "its_metals_(and_how_many_O_each_has)": "In at 2.16 Å (5 O), In at 2.22 Å (4 O)", "Bader_charge_e": -0.81}]}, "end_over_the_start_eV": {"r²SCAN": 0.09, "HSE06": 0.14, "DD-PBE0": 0.16, "HISS": 0.2, "HSE06, relaxed": 0.15}, "barrier_eV": {"r²SCAN": 0.72, "HSE06": 0.76, "DD-PBE0": 0.76, "HISS": 0.73, "HSE06, relaxed": 0.77}, "barrier's_range_across_methods": {"eV": 0.04, "percent_of_their_mean": 5}, "zero-point_change_eV": 0.03, "rates": {"100 °C": {"prefactor_THz": 0.36, "log10_of_the_rate_per_second": {"r²SCAN": 1.8, "HSE06": 1.3, "DD-PBE0": 1.2, "HISS": 1.7, "HSE06, relaxed": 1.2}, "range_in_decades": 0.5}, "250 °C": {"prefactor_THz": 0.42, "log10_of_the_rate_per_second": {"r²SCAN": 4.6, "HSE06": 4.3, "DD-PBE0": 4.3, "HISS": 4.6, "HSE06, relaxed": 4.3}, "range_in_decades": 0.4}, "400 °C": {"prefactor_THz": 0.45, "log10_of_the_rate_per_second": {"r²SCAN": 6.2, "HSE06": 6.0, "DD-PBE0": 5.9, "HISS": 6.2, "HSE06, relaxed": 5.9}, "range_in_decades": 0.3}}}], "barriers_of_the_other_hops_that_were_found,_in_r²SCAN_at_the_lower_cutoff_eV": [0.77, 1.03, 1.74, 1.75], "notes": ["r²SCAN's search also met a minimum 0.22 eV under the start, with the defect 4.3 Å away and 5 of the atoms moved by over 0.5 Å."]}], "note_on_the_runs": "A run of rough relaxations has up to four, with the time of all and the steps of the longest.", "run_times": ["rough r²SCAN relaxations of a search, in our DFT code, 6 runs (169 atoms): 172 to 1,863 s each on 4 vCPUs (AMD EPYC, Intel Xeon).", "rough r²SCAN bands, with their saddles and descents, in our DFT code, 27 runs (169 atoms): 302 to 5,919 s each on 4 vCPUs (AMD EPYC, Intel Xeon).", "r²SCAN saddle search and single point, in our DFT code, 2 runs (169 atoms): 250 to 522 s each on 8 vCPUs (AMD EPYC, Intel Xeon).", "single points in HSE06, DD-PBE0, HISS, with the search for lower states, in our DFT code, 4 runs (169 atoms): 43 to 65 s each on one H100.", "HSE06 saddle search and single point, in our DFT code, 2 runs (169 atoms): 37 to 41 s each on one H100.", "r²SCAN relaxation and single point, in our DFT code, 2 runs (169 atoms): 207 to 449 s each on 8 vCPUs (AMD EPYC, Intel Xeon).", "HSE06 relaxation and single point, in our DFT code, 2 runs (169 atoms): 25 s each on one H100.", "the whole cell's rough r²SCAN force constants, by finite differences, in our DFT code, 4 runs (169 atoms): 213 to 279 s each on one H100.", "single points in r²SCAN, HSE06, DD-PBE0, HISS, with the search for lower states, in our DFT code, 2 runs (169 atoms): 46 to 49 s each on one H100."]}